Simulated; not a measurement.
{"series": "Pt clusters on Mo(110)", "what_changes": "the number of atoms", "about": "These values are gathered from the members' own records, and the series may have further members that aren't given here. A pair of members is compared in the methods that have both. The methods disagree on it if two put it in opposite orders, each by more than any stated margin, and it's otherwise too close to tell if one is within that margin. Signs are counted likewise. A percentage is null where the mean size is within the margin. Agreement between methods doesn't show that they're right.", "quantities": [{"quantity": "heaped less flat, for the whole cluster (positive if flat is lower), in eV", "methods_and_checks": ["Slab DFT in our DFT code, on the lowest flat and heaped clusters that a search with learned potentials and DFT found. Each semilocal method relaxed those, and any hybrid's or VASP's values are single points. A positive binding is a gain. One that breaks or much stretches a bond of the slab counts as reacted, and is used only where no other was found, or where most clusters react. A cluster is heaped if an atom sits on top of others, or stands over 1.2 Å above one and clearly further from the slab, so an upright one counts. Any other is called flat, and can be tilted, puckered or even three-dimensional. Either may be a saddle. This method missed our own marks against measurements. In r²SCAN+rVV10, dimers' binding on metals had a median error of 47% (0.09 eV; always guessing the measured median gives 34%), too strong in 6 of 14, with the right sign in 10 of 11 changes over 0.1 eV. Lone atoms' binding, nearly all on metals, had a median error of 26% (0.53 eV; always guessing the measured median gives 15%), too strong in 21 of 26, with the right sign in 48 of 62 changes over 0.1 eV. Whether the flat cluster of six is the lower gave the observed wetting in 50 of 59 pairs, and wrongly said 'wets' in 9 and 'does not wet' in 0, while guessing that metals alone are wetted gets 50. No nitride, silica or passivated face was among these. The search can miss a form's lowest cluster, and the slab, its mesh or a sheet's cell can be too small. A search of twice the effort from another seed, on 25 random pairs whose surface mostly stays intact, ended over 0.1 eV lower for 8 of 129 structures and as much higher for 1 (by at most 1.2 eV, or 11% of that one's binding against free atoms). It found 6 forms that the first hadn't, and missed 3. With a denser mesh (and a metal one layer thicker) or a wider sheet, the binding per atom of 12 clusters of four against free atoms moved by at most 0.09 eV (2%). Heaped less flat moved by at most 0.11 eV (10% of its mean size), but for one case whose new search missed the lowest heap, by 2.0 eV."], "members": [{"member": "2 atoms", "note": "Its own record lists doubts.", "r²SCAN+rVV10": 3.78, "RPBE": 3.08, "PBEsol": 3.71}, {"member": "4 atoms", "note": "Its own record lists doubts.", "r²SCAN+rVV10": 2.24, "RPBE": 1.95, "PBEsol": 2.19}, {"member": "5 atoms", "note": "Its own record lists doubts.", "r²SCAN+rVV10": 2.36, "RPBE": 2.21, "PBEsol": 2.24}, {"member": "6 atoms", "note": "Its own record lists doubts.", "r²SCAN+rVV10": 2.49, "RPBE": 2.32, "PBEsol": 2.37}], "agreement": {"margin": 0.05, "all methods": {"on_each_member's_sign": {"agree": 4, "disagree": 0}, "on_each_pair's_order": {"agree": 5, "disagree": 0, "too_close_to_tell": 1}}, "RPBE against r²SCAN+rVV10": {"on_each_member's_sign": {"agree": 4, "disagree": 0}, "on_each_pair's_order": {"agree": 6, "disagree": 0}, "mean_difference": -0.328, "mean_absolute_difference_as_percent_of_the_mean_size": 12.1, "mean_absolute_difference_in_changes_between_members_as_percent_of_their_mean_size": 37.3}, "PBEsol against r²SCAN+rVV10": {"on_each_member's_sign": {"agree": 4, "disagree": 0}, "on_each_pair's_order": {"agree": 5, "disagree": 0, "too_close_to_tell": 1}, "mean_difference": -0.09, "mean_absolute_difference_as_percent_of_the_mean_size": 3.3, "mean_absolute_difference_in_changes_between_members_as_percent_of_their_mean_size": 5.5}}}, {"quantity": "binding of the last atom, against a lone adatom, in eV", "methods_and_checks": ["Slab DFT in our DFT code, on the lowest flat and heaped clusters that a search with learned potentials and DFT found. Each semilocal method relaxed those, and any hybrid's or VASP's values are single points. A positive binding is a gain. One that breaks or much stretches a bond of the slab counts as reacted, and is used only where no other was found, or where most clusters react. A cluster is heaped if an atom sits on top of others, or stands over 1.2 Å above one and clearly further from the slab, so an upright one counts. Any other is called flat, and can be tilted, puckered or even three-dimensional. Either may be a saddle. This method missed our own marks against measurements. In r²SCAN+rVV10, dimers' binding on metals had a median error of 47% (0.09 eV; always guessing the measured median gives 34%), too strong in 6 of 14, with the right sign in 10 of 11 changes over 0.1 eV. Lone atoms' binding, nearly all on metals, had a median error of 26% (0.53 eV; always guessing the measured median gives 15%), too strong in 21 of 26, with the right sign in 48 of 62 changes over 0.1 eV. Whether the flat cluster of six is the lower gave the observed wetting in 50 of 59 pairs, and wrongly said 'wets' in 9 and 'does not wet' in 0, while guessing that metals alone are wetted gets 50. No nitride, silica or passivated face was among these. The search can miss a form's lowest cluster, and the slab, its mesh or a sheet's cell can be too small. A search of twice the effort from another seed, on 25 random pairs whose surface mostly stays intact, ended over 0.1 eV lower for 8 of 129 structures and as much higher for 1 (by at most 1.2 eV, or 11% of that one's binding against free atoms). It found 6 forms that the first hadn't, and missed 3. With a denser mesh (and a metal one layer thicker) or a wider sheet, the binding per atom of 12 clusters of four against free atoms moved by at most 0.09 eV (2%). Heaped less flat moved by at most 0.11 eV (10% of its mean size), but for one case whose new search missed the lowest heap, by 2.0 eV."], "members": [{"member": "2 atoms", "note": "Its own record lists doubts.", "r²SCAN+rVV10": 0.07, "RPBE": -0.03, "PBEsol": 0.12}, {"member": "3 atoms", "note": "Its own record lists doubts.", "r²SCAN+rVV10": 0.25, "RPBE": 0.11, "PBEsol": 0.29}, {"member": "4 atoms", "note": "Its own record lists doubts.", "r²SCAN+rVV10": 0.27, "RPBE": 0.14, "PBEsol": 0.32}, {"member": "5 atoms", "note": "Its own record lists doubts.", "r²SCAN+rVV10": 0.32, "RPBE": 0.19, "PBEsol": 0.36}, {"member": "6 atoms", "note": "Its own record lists doubts.", "r²SCAN+rVV10": 0.3, "RPBE": 0.15, "PBEsol": 0.32}], "agreement": {"margin": 0.05, "all methods": {"on_each_member's_sign": {"agree": 4, "disagree": 0, "too_close_to_tell": 1}, "on_each_pair's_order": {"agree": 5, "disagree": 0, "too_close_to_tell": 5}}, "RPBE against r²SCAN+rVV10": {"on_each_member's_sign": {"agree": 4, "disagree": 0, "too_close_to_tell": 1}, "on_each_pair's_order": {"agree": 5, "disagree": 0, "too_close_to_tell": 5}, "mean_difference": -0.13, "mean_absolute_difference_as_percent_of_the_mean_size": 53.7, "mean_absolute_difference_in_changes_between_members_as_percent_of_their_mean_size": 20.0}, "PBEsol against r²SCAN+rVV10": {"on_each_member's_sign": {"agree": 5, "disagree": 0}, "on_each_pair's_order": {"agree": 5, "disagree": 0, "too_close_to_tell": 5}, "mean_difference": 0.04, "mean_absolute_difference_as_percent_of_the_mean_size": 16.5, "mean_absolute_difference_in_changes_between_members_as_percent_of_their_mean_size": 12.7}}}, {"quantity": "energy per atom over the bulk metal, in eV", "methods_and_checks": ["Slab DFT in our DFT code, on the lowest flat and heaped clusters that a search with learned potentials and DFT found. Each semilocal method relaxed those, and any hybrid's or VASP's values are single points. A positive binding is a gain. One that breaks or much stretches a bond of the slab counts as reacted, and is used only where no other was found, or where most clusters react. A cluster is heaped if an atom sits on top of others, or stands over 1.2 Å above one and clearly further from the slab, so an upright one counts. Any other is called flat, and can be tilted, puckered or even three-dimensional. Either may be a saddle. This method missed our own marks against measurements. In r²SCAN+rVV10, dimers' binding on metals had a median error of 47% (0.09 eV; always guessing the measured median gives 34%), too strong in 6 of 14, with the right sign in 10 of 11 changes over 0.1 eV. Lone atoms' binding, nearly all on metals, had a median error of 26% (0.53 eV; always guessing the measured median gives 15%), too strong in 21 of 26, with the right sign in 48 of 62 changes over 0.1 eV. Whether the flat cluster of six is the lower gave the observed wetting in 50 of 59 pairs, and wrongly said 'wets' in 9 and 'does not wet' in 0, while guessing that metals alone are wetted gets 50. No nitride, silica or passivated face was among these. The search can miss a form's lowest cluster, and the slab, its mesh or a sheet's cell can be too small. A search of twice the effort from another seed, on 25 random pairs whose surface mostly stays intact, ended over 0.1 eV lower for 8 of 129 structures and as much higher for 1 (by at most 1.2 eV, or 11% of that one's binding against free atoms). It found 6 forms that the first hadn't, and missed 3. With a denser mesh (and a metal one layer thicker) or a wider sheet, the binding per atom of 12 clusters of four against free atoms moved by at most 0.09 eV (2%). Heaped less flat moved by at most 0.11 eV (10% of its mean size), but for one case whose new search missed the lowest heap, by 2.0 eV."], "members": [{"member": "2 atoms", "note": "Its own record lists doubts.", "r²SCAN+rVV10": -0.59, "RPBE": -0.85, "PBEsol": -0.54}, {"member": "3 atoms", "note": "Its own record lists doubts.", "r²SCAN+rVV10": -0.66, "RPBE": -0.89, "PBEsol": -0.62}, {"member": "4 atoms", "note": "Its own record lists doubts.", "r²SCAN+rVV10": -0.71, "RPBE": -0.92, "PBEsol": -0.66}, {"member": "5 atoms", "note": "Its own record lists doubts.", "r²SCAN+rVV10": -0.74, "RPBE": -0.94, "PBEsol": -0.7}, {"member": "6 atoms", "note": "Its own record lists doubts.", "r²SCAN+rVV10": -0.76, "RPBE": -0.96, "PBEsol": -0.72}], "agreement": {"margin": 0.04, "all methods": {"on_each_member's_sign": {"agree": 5, "disagree": 0}, "on_each_pair's_order": {"agree": 5, "disagree": 0, "too_close_to_tell": 5}}, "RPBE against r²SCAN+rVV10": {"on_each_member's_sign": {"agree": 5, "disagree": 0}, "on_each_pair's_order": {"agree": 5, "disagree": 0, "too_close_to_tell": 5}, "mean_difference": -0.22, "mean_absolute_difference_as_percent_of_the_mean_size": 31.8, "mean_absolute_difference_in_changes_between_members_as_percent_of_their_mean_size": 35.7}, "PBEsol against r²SCAN+rVV10": {"on_each_member's_sign": {"agree": 5, "disagree": 0}, "on_each_pair's_order": {"agree": 7, "disagree": 0, "too_close_to_tell": 3}, "mean_difference": 0.044, "mean_absolute_difference_as_percent_of_the_mean_size": 6.4, "mean_absolute_difference_in_changes_between_members_as_percent_of_their_mean_size": 7.1}}}]}